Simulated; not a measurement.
{"property": "nucleation of a metal on a surface: a small cluster, flat against heaped", "metal": "Cu", "atoms": 3, "substrate": "Ti(0001)", "series": ["Cu clusters on Ti(0001), by the number of atoms", "Clusters of 3 atoms on Ti(0001), by the metal", "Clusters of 3 Cu atoms, by the substrate"], "slab": "The slab was cut from the bulk crystal, and its lowest 32 atoms are held. Its cell has 64 atoms.", "method": "Plane-wave PAW DFT, with a dipole correction, a 3×3 k-mesh and 0.15 eV of Gaussian smearing, from which the energies are extrapolated to none. PBEsol (cutoff 420 eV) chose the structures. r²SCAN+rVV10 (450 eV) and RPBE (420 eV) relaxed those again wherever they give a value, with no wider search. Each of these has its own lattice constant, with r²SCAN+rVV10's c/a. In the DFT code each final energy had a search for lower electronic states with collinear spins, which doesn't try every magnetic order. There is no spin–orbit, zero-point or thermal term, and no vibrations were calculated. The free atom is in each method's lowest state, which needn't be the real atom's.", "search": "The learned potentials PET-MAD-S v1.6.0 and PET-OMat-S v1.0.0 (with D3) relaxed 200 random, grown and altered starts, and any that split or came within 4.3 Å of its periodic image was dropped. PBEsol at 420 eV on a 2×2 k-mesh shifted off Γ began to relax 10 of their low structures, and went on with 6, of which 2 had the full settings. A potential also chose some of the relaxations' steps, but every structure here ends on DFT's own forces (at most 0.06 eV/Å, or 0.08 in the other relaxed methods).", "definitions": "A cluster is heaped if an atom sits on top of others, or stands over 1.2 Å above one and clearly further from the slab, so an upright one counts. Any other is called flat, and can be tilted, puckered or even three-dimensional. Either may be a saddle. One under which a bond of the slab has parted counts apart, as reacted. Reactions, alloying and defects weren't searched for. But for their difference, the energies are of the lower of flat and heaped, and a positive binding is a gain.", "known_errors": "This method missed our own marks against measurements. In r²SCAN+rVV10, dimers' binding on metals had a median error of 47% (0.09 eV; always guessing the measured median gives 34%), too strong in 6 of 14, with the right sign in 10 of 11 changes over 0.1 eV. Lone atoms' binding, nearly all on metals, had a median error of 26% (0.53 eV; always guessing the measured median gives 15%), too strong in 21 of 26, with the right sign in 48 of 62 changes over 0.1 eV. Whether the flat cluster of six is the lower gave the observed wetting in 50 of 59 pairs, and wrongly said 'wets' in 9 and 'does not wet' in 0, while guessing that metals alone are wetted gets 50. No nitride, silica or passivated face was among these. A search of twice the effort from another seed, on 25 random pairs of this sort, ended over 0.1 eV lower for 8 of 129 structures and as much higher for 1 (by at most 1.2 eV, or 11% of that one's binding against free atoms). It found 6 forms that the first hadn't, and missed 3. With a denser mesh (and a metal one layer thicker) or a wider sheet, the binding per atom of 12 clusters of four against free atoms moved by at most 0.09 eV (2%). Heaped less flat moved by at most 0.11 eV (10% of its mean size), but for one case whose new search missed the lowest heap, by 2.0 eV.", "doubts": ["Some of these results are doubtful; see the notes after them."], "energies_eV": {"binding per atom, against lone adatoms": {"PBEsol": 0.16, "r²SCAN+rVV10": 0.28, "RPBE": 0.14}, "binding of the last atom, against a lone adatom": {"PBEsol": 0.25, "r²SCAN+rVV10": 0.34, "RPBE": 0.17}, "energy per atom over the bulk metal": {"PBEsol": 0.03, "r²SCAN+rVV10": 0.24, "RPBE": -0.14}, "binding per atom, against free atoms": {"PBEsol": 4.04, "r²SCAN+rVV10": 3.9, "RPBE": 3.17}}, "agreement_on_the_sign": {"binding per atom, against lone adatoms": "all 3 methods agree"}, "forms_not_found": {"heaped": "Of the heaped structures that PBEsol followed, 2 became flat."}, "structures_in_PBEsol": {"surface_cell_ang": [[11.6, 0.0], [5.8, 10.05]], "flat": {"shape": "a line", "raised_atoms": 0, "distances_between_neighbours_ang": [2.53, 2.54], "each_atom's_nearest_in_the_slab_ang": ["Ti 2.46, Ti 2.52", "Ti 2.41, Ti 2.53, Ti 2.75", "Ti 2.43, Ti 2.51"], "heights_over_the_clean_slab's_highest_atom_but_H_ang": [1.83, 1.79, 1.81], "largest_move_of_a_slab_atom_but_H_ang": 0.24, "atoms'_Hirshfeld_moments_muB": [0.0, 0.0, 0.0], "moment_of_the_cell_muB": 13.8, "work_function_eV": 4.3, "binding_within_the_cluster_lifted_off_and_frozen_eV": 3.34, "binding_of_that_frozen_cluster_to_the_slab_eV": 8.79, "distance_to_its_periodic_image_ang": 7.4, "atoms_from_its_middle_ang": ["Cu -0.03 -0.06 0.02", "Cu 2.29 -1.07 -0.02", "Cu -2.26 1.13 0.00"], "nearest_slab_atoms_ang": ["Ti 1.36 -0.06 -2.00", "Ti -1.61 -0.17 -1.94", "Ti -3.08 2.46 -1.96", "Ti 2.79 -2.69 -1.90", "Ti 4.23 -0.14 -1.74", "Ti -0.23 2.27 -1.63", "Ti -4.41 -0.03 -1.68", "Ti -0.03 -2.52 -1.64"]}}, "lone_adatom": {"binding_against_the_free_atom_eV": {"PBEsol": 3.88, "r²SCAN+rVV10": 3.61, "RPBE": 3.04}, "in_PBEsol": {"each_atom's_nearest_in_the_slab_ang": ["Ti 2.51, Ti 2.51, Ti 2.53"], "heights_over_the_clean_slab's_highest_atom_but_H_ang": [1.81], "largest_move_of_a_slab_atom_but_H_ang": 0.09, "atoms'_Hirshfeld_moments_muB": [0.0], "moment_of_the_cell_muB": 15.2, "work_function_eV": 4.4}}, "free_atom's_unpaired_electrons": {"PBEsol": 1.0, "r²SCAN+rVV10": 1.0, "RPBE": 1.0}, "bulk_metal_cohesive_energy_eV": {"PBEsol": 4.08, "r²SCAN+rVV10": 4.14, "RPBE": 3.04}, "clean_slab_in_PBEsol": {"work_function_eV": 4.47}, "other_runs": "Those of the lone adatom, the clean slab and the other references are in this pair's record of two atoms, and each smaller cluster's in its own.", "notes_on_the_results": {"doubts": ["The program questioned the state or energy of the lone adatom in PBEsol (unconfirmed_state), the flat cluster of 2 in PBEsol (unconfirmed_state), the flat cluster in PBEsol (unconfirmed_state) and the clean slab in PBEsol (unconfirmed_state).", "The clean slab is magnetic in PBEsol, r²SCAN+rVV10 and RPBE, which may be an artefact, and the energies there include whatever of that magnetism the metal quenches."]}, "run_times": ["search for a cluster's structures on the learned potential PET-MAD-S v1.6.0 (67 atoms): 201 s on 8 vCPUs (Intel Xeon).", "search for a cluster's structures on the learned potential PET-OMat-S v1.0.0 (67 atoms): 199 s on 8 vCPUs (Intel Xeon).", "PBEsol points of a first look at a cluster (first steps chosen on PET-MAD-S v1.6.0, corrected to them), in the DFT code, 3 runs (67 atoms): 167 to 287 s each on 8 vCPUs (AMD EPYC, Intel Xeon).", "PBEsol points of a first look at a cluster (first steps chosen on PET-OMat-S v1.0.0, corrected to them), in the DFT code, 7 runs (67 atoms): 196 to 766 s each on 8 vCPUs (AMD EPYC, Intel Xeon).", "PBEsol points that relax a cluster (first steps chosen on PET-OMat-S v1.0.0, corrected to them), in the DFT code, 2 runs (67 atoms): 517 to 1,199 s each on 8 vCPUs (AMD EPYC, Intel Xeon).", "PBEsol points that relax a cluster, with the search for lower states (first steps chosen on PET-MAD-S v1.6.0, corrected to them), in the DFT code (67 atoms): 1,244 s on 16 vCPUs (AMD EPYC).", "PBEsol points that relax a cluster, with the search for lower states (first steps chosen on PET-OMat-S v1.0.0, corrected to them), in the DFT code (67 atoms): 1,732 s on 16 vCPUs (Intel Xeon).", "r²SCAN+rVV10 points that relax a cluster, with the search for lower states (first steps chosen on PET-OMat-S v1.0.0, corrected to them), in the DFT code (67 atoms): 683 s on 16 vCPUs (AMD EPYC).", "RPBE points that relax a cluster, with the search for lower states (first steps chosen on PET-OMat-S v1.0.0, corrected to them), in the DFT code (67 atoms): 522 s on 16 vCPUs (AMD EPYC).", "PBEsol single points of a cluster lifted off its slab, with the search for lower states, in the DFT code (3 atoms): 23 s on 8 vCPUs (Intel Xeon)."]}